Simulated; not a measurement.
{"material": "Fm-3m Th(100) on P4₂/nmc HfO₂(001)", "family": "metals on semiconductors and insulators", "design": {"substrate": "HfO2 P4_2/nmc", "film": "Th", "fit": 1}, "method": "One abrupt interface between two stoichiometric slabs in vacuum, at 0 K, with the film strained to the substrate. Indices are on the axes of each space group's standard setting. Each crystal was relaxed beforehand in r²SCAN+rVV10 in VASP. The learned potential PET-MAD ranked its faces and endings, and with D3 chose the arrangement, and but for magnetic metals and some other magnets set the film's thinning and inner displacements and each slab's far face, which DFT holds as they are. r²SCAN+rVV10 in our DFT code (PAW, 480 eV, dipole correction) relaxed up to 6 Å on each side of the interface, and the same atoms of each slab alone, for up to three pairs of endings. The values are those of the pair with the highest work of separation less the cost of its two cuts, which is the potential's less what the bare slabs gain in DFT. Band edges are those of the unstrained bulk crystals in HSE06, plus any spin–orbit shift from r²SCAN in VASP, lined up by the atoms' potentials in each slab's middle, and followed to the interface along any field there.", "check_against_measurements": {"summary": "The barriers were compared with published measurements on 249 pairs, whatever face was measured and with a pair's two barriers related by its measured gap, and were 0.45 eV off for electrons and 0.53 for holes (root mean square), with the largest misses on wide gaps. Their differences between two substrates under one metal beat predicting none, though for electrons only narrowly without the gaps of over 5 eV, but those between two metals on one substrate didn't: they were 0.44 eV off against 0.38, though 70% of those measured at 0.2 eV or more had the right sign. The works were compared with those of 62 pairs, mostly from liquid drops on ceramics or glass and then raised by 28% (the median by which the solid metals' calculated surface energies exceed their liquids' measured surface tensions), and were 0.76 J/m² too high on average, most of all on nitrides, SiC and diamond, and their differences were worse than predicting none (1.04 against 0.54 J/m²). The dipole is unchecked. Where two metals' barriers were calculated to differ by 0.65 eV or more, the measured difference was typically a third of that, so a ranking of metals is the calculation's, and may not hold in real contacts. The 25 electron barriers that were calculated at 0.6 eV or less, with 1.5 eV or more for holes, were 0.5 eV too low on average. About a fifth of the library was added after this comparison: most of its magnets, ordered alloys and semimetals, every crystal of over 24 atoms, and those with Pr, Nd or a noble gas. Eleven electron barriers with those metals, seven of them Cr's, were then 0.77 eV off, or 0.43 without Cr on BN, which was 2.2 eV too low. Three more were stopped unfinished.", "properties": {"electron barrier": {"bar": "missed, with an error in a change of substrate of 0.63 eV, against a bar of 0.40 and 1.31 for predicting no change", "least_change_taken_as_resolved": "0.65 eV"}, "hole barrier": {"bar": "missed, with an error in a change of substrate of 0.80 eV, against a bar of 0.40 and 1.71 for predicting no change", "least_change_taken_as_resolved": "0.8 eV"}}, "failed": {"a barrier's change between two metals on one substrate": "an error of 0.44 eV, against a bar of 0.40 and 0.38 for predicting no change", "work of separation": "an error in a change of 1.04 J/m², against a bar of 0.45 and 0.54 for predicting no change"}}, "known_limit": "Against measurements of liquid metals on crystals with a gap, this method's works of separation did worse than predicting no change. They are those of ideal, clean faces, and can be many times the measured ones, above all on diamond, SiC and nitrides.", "warnings": ["Nothing tests how far the two crystals would react in time, or whether this interface could be grown. Other faces, endings or oxygen contents can give very different values."], "substrate": {"formula": "HfO2", "space_group": "P4_2/nmc", "lattice_lengths_A": [3.564, 3.564, 5.152], "face": "(001)", "cells_in_the_ending": 1, "outer_planes_before_relaxing": "O, Hf at 1.0 Å, O at 2.1 Å, O at 2.6 Å", "on_the_relaxed_bare_face": "each element's outermost atom lies at a depth of 0.0 Å for O and 0.9 Å for Hf", "hse06_gap_eV": 6.3, "r2scan_rvv10_gap_without_spin_orbit_coupling_eV": 5.16, "spin_orbit_coupling_included": true, "bare_ionisation_energy_eV": 9.08, "bare_electron_affinity_eV": 2.78}, "film": {"formula": "Th", "space_group": "Fm-3m", "lattice_lengths_A": [5.022, 5.022, 5.022], "face": "(100)", "cells_in_the_ending": 1, "outer_planes_before_relaxing": "Th, Th at 2.5 Å", "note": "The lattice lengths are the unstrained crystal's, and the bare levels the strained film's.", "bare_work_function_eV": 3.51}, "fit": "1 cell of Th(100) on 1 of HfO₂(001), with [01-1] along [100], in 12.7 Å² and 26 atoms; the film is strained by +0.4% and +0.4% in the plane and −0.3% along its normal", "values": {"electron_barrier_eV": 1.36, "hole_barrier_eV": 4.94, "work_of_separation_J_per_m2": 2.51, "shortest_distance_across_A": 2.49, "interface_dipole_eV": -0.63}, "standard_errors": {}, "definitions": {"electron_barrier_eV": "The substrate's conduction edge less the Fermi level.", "hole_barrier_eV": "The Fermi level less the substrate's valence edge.", "work_of_separation_J_per_m2": "The energy to part the interface into two relaxed slabs, with the film still strained.", "shortest_distance_across_A": "The shortest distance between an atom of the substrate and one of the film.", "interface_dipole_eV": "How far joining raises the film's levels against the substrate's, from where a common vacuum level puts them."}, "search": ["the learned potential PET-MAD, with D3's dispersion, relaxed 32 placings, and has a work of separation of 2.27 J/m² for this one", "HfO₂ ends, before relaxing and in one cell of its face, in O, Hf at 1.0 Å, O at 2.1 Å, O at 2.6 Å"], "other_endings": [], "bonding": "shortest distance across 2.49 Å (Th–O, the film's atom first); contacts within 1.17 times their covalent radii and 0.7 Å of both atoms' shortest: Th–O 15.7 per nm² at 2.49 Å", "structure": {"cell_A": [[3.564, 0.0, 0.0], [0.0, 3.564, 0.0], [0.0, 0.0, 43.2]], "symbols": "O Hf O O Hf O O Hf O O Hf O O Hf O O Hf O O Hf O Th Th Th Th Th", "substrate_atoms": 21, "positions_from_the_learned_potential_A": [[1.76, 0.01, 7.17], [1.76, 1.79, 8.11], [3.54, 1.79, 9.05], [1.76, 0.01, 9.78], [3.54, 0.0, 10.75], [3.56, 1.78, 11.75], [1.78, 0.0, 12.35], [1.78, 1.78, 13.36], [0.0, 1.78, 14.4], [1.78, 0.0, 14.9], [0.0, 0.0, 15.94], [0.0, 1.78, 16.98], [1.78, 0.0, 17.48], [1.78, 1.78, 18.52], [3.56, 1.8, 19.59], [1.8, 0.02, 20.11], [3.56, 0.01, 21.08], [0.28, 1.79, 22.13], [2.1, 0.01, 22.8], [1.84, 1.79, 23.69], [0.09, 1.82, 24.74], [0.08, 0.04, 36.03], [1.86, 1.82, 33.73], [0.08, 0.03, 31.4], [1.85, 1.82, 28.98], [0.08, 0.03, 26.54]], "relaxed_positions_A": [[1.76, 0.01, 7.17], [1.76, 1.79, 8.11], [3.54, 1.79, 9.05], [1.76, 0.01, 9.78], [3.54, 0.0, 10.75], [3.56, 1.78, 11.75], [1.78, 0.0, 12.35], [1.78, 1.78, 13.36], [0.0, 1.78, 14.4], [1.78, 0.0, 14.9], [0.0, 0.0, 15.94], [0.0, 1.78, 16.98], [1.78, 0.0, 17.48], [1.78, 1.78, 18.52], [3.56, 1.79, 19.54], [1.79, 0.01, 20.09], [3.56, 0.01, 21.11], [0.11, 1.79, 22.11], [1.91, 0.01, 22.72], [1.87, 1.8, 23.69], [0.09, 1.8, 24.7], [0.09, 0.02, 36.13], [1.87, 1.8, 33.83], [0.09, 0.02, 31.5], [1.88, 1.8, 29.01], [0.09, 0.02, 26.44]], "largest_force_eV_per_A": 0.049}, "run_times": ["structure search with the learned potential PET-MAD and D3 (26 atoms): 108 s on 16 vCPUs (AMD EPYC).", "r²SCAN+rVV10 potentials and edges of a bulk crystal in our DFT code (6 atoms): 4 s on 16 vCPUs (AMD EPYC).", "HSE06 band edges of a bulk crystal in our DFT code (6 atoms): 7 s on 16 vCPUs (AMD EPYC).", "r²SCAN+rVV10 relaxation of a slab in our DFT code, 2 runs (21 to 26 atoms): 48 to 230 s each on 16 vCPUs (Intel Xeon).", "r²SCAN+rVV10 single point of a slab in our DFT code, 2 runs (21 to 26 atoms): 36 to 51 s each on 16 vCPUs (AMD EPYC, Intel Xeon).", "r²SCAN+rVV10 relaxation of a slab in our DFT code (5 atoms): 93 s on 16 vCPUs (Intel Xeon).", "r²SCAN+rVV10 single point of a slab in our DFT code (5 atoms): 29 s on 16 vCPUs (Intel Xeon)."]}